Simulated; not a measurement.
{"formula": "W6AlGe", "space_group": "Pm-3", "property": "Bader charges", "method": {"name": "r²SCAN, with Bader's analysis of the density", "program": "our DFT code", "known_error": "In our tests on over 100 crystals, our DFT code's and VASP's mean charges of an element differed by 0.01 e in the median, and by about 0.3 e at most, in perchlorates, where our DFT code's match a calculation with all the electrons."}, "notes": ["A Bader charge is not an oxidation state: in a salt it's usually smaller, and in an alloy it also counts how the atoms share the space.", "Our own script averages the atoms' charges, and gives any maximum of the density on a bond between two like atoms of a non-metal or metalloid to those atoms.", "Electrons between the atoms, as in an electride, count as an atom's unless the density has a maximum there.", "The values leave out spin–orbit coupling."], "values": {"mean_charges_e": {"W": -0.21, "Al": 1.81, "Ge": -0.55}, "mean_basin_volumes_Å3": {"W": 17.0, "Al": 5.8, "Ge": 14.8}}, "structure": {"cell": {"a": 4.967}, "sites": [["W", "6f", 0.2495, 0, 0.5], ["Al", "1a", 0, 0, 0], ["Ge", "1b", 0.5, 0.5, 0.5]], "relaxed_in": "r²SCAN", "starting_structure": "a guess, made by putting other elements into a structure that a learned potential had relaxed, and scaling its cell"}, "ground_state": {"method": "r²SCAN", "program": "our DFT code", "energy_above_hull_meV_per_atom": 67, "magnetic_order": "none"}, "run_times": {"this_property": ["Our DFT code, r²SCAN single point with Bader charges (8 atoms, 686 k-points): 19 s on 4 vCPUs (AMD EPYC)."]}}